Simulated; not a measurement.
{"material": "Ia-3 Gd₂O₃(110) on Fm-3m PbSe(110)", "family": "junctions of semiconductors and insulators", "design": {"substrate": "PbSe", "film": "Gd2O3", "fit": 1}, "method": "One abrupt interface between two stoichiometric slabs in vacuum, at 0 K, with the film strained to the substrate. Indices are on the axes of each space group's standard setting. Each crystal was relaxed beforehand in r²SCAN+rVV10 in VASP. The learned potential PET-MAD ranked its faces and endings, and with D3 chose the arrangement, and but for magnetic metals and some other magnets set the film's thinning and inner displacements and each slab's far face, which DFT holds as they are. r²SCAN+rVV10 in our DFT code (PAW, 480 eV, dipole correction) relaxed up to 6 Å on each side of the interface, and the same atoms of each slab alone, for up to three pairs of endings. The values are those of the pair with the highest work of separation less the cost of its two cuts, which is the potential's less what the bare slabs gain in DFT. Band edges are those of the unstrained bulk crystals in HSE06, plus any spin–orbit shift, lined up by the atoms' potentials in each slab's middle, and followed to the interface along any field there. The spin–orbit shifts of PbSe are HSE06's own, on that build. They're how far the whole zone's edges move, against the mean potential, when the coupling is turned on. The spin–orbit shifts of Gd₂O₃ are from r²SCAN in VASP.", "check_against_measurements": {"summary": "The valence offsets were compared with published measurements on 103 pairs, whatever face was measured, and the conduction offsets on 40, many of them derived from measured gaps. They were 0.91 and 0.93 eV off (root mean square). Half of the valence offsets were within 0.38 eV, but 19 missed by over 1 eV, and the worst by 3.9 eV. Sorted afterwards, those with a face that is said to be made neutral by a partly filled plane, or with a warning of a field, did no better than predicting no change, and those with a gap of over 6 eV were about 1.2 eV off. The work and the dipole are unchecked. About a fifth of the library was added after this comparison: most of its magnets, ordered alloys and semimetals, every crystal of over 24 atoms, and those with Pr, Nd or a noble gas.", "properties": {"valence offset": {"bar": "missed, with a mean error in a change of 0.92 eV, against a bar of 0.35 and 1.76 for predicting no change", "least_change_taken_as_resolved": "0.95 eV"}, "conduction offset": {"bar": "missed, with a mean error in a change of 0.70 eV, against a bar of 0.35 and 1.42 for predicting no change", "least_change_taken_as_resolved": "0.95 eV"}}}, "known_limit": "Where our DFT code holds a lanthanide's 4f shell in the core, it uses pslibrary's PAW files with an added f projector. That projector was set by agreement with VASP, so a repeat in VASP isn't wholly independent. Our DFT code often warns that a k-mesh, which is shifted off Γ, lacks the crystal's symmetry. For 107 bulk crystals with that warning, the HSE06 gaps were within 0.1 eV of VASP's. Its effect on the slabs is untested.", "warnings": ["The 4f electrons of Gd are held in the core, as for a trivalent atom, by pslibrary's PAW files with an added f projector that was set by agreement with VASP.", "Only those faces of Gd₂O₃ that have small cells were tried, so it may have one of lower energy.", "Nothing tests how far the two crystals would react in time, or whether this interface could be grown. Other faces, endings or oxygen contents can give very different values."], "caution": "Some of these results are doubtful; see the notes after them.", "substrate": {"formula": "PbSe", "space_group": "Fm-3m", "lattice_lengths_A": [6.145, 6.145, 6.145], "face": "(110)", "cells_in_the_ending": 1, "outer_planes_before_relaxing": "PbSe, PbSe at 2.2 Å", "on_the_relaxed_bare_face": "each element's outermost atom lies at a depth of 0.0 Å for Se and 0.0 Å for Pb", "hse06_gap_eV": 0.15, "r2scan_rvv10_gap_without_spin_orbit_coupling_eV": 0.57, "spin_orbit_coupling_included": true, "bare_ionisation_energy_eV": 4.61, "bare_electron_affinity_eV": 4.46}, "film": {"formula": "Gd2O3", "space_group": "Ia-3", "lattice_lengths_A": [10.717, 10.717, 10.717], "face": "(110)", "cells_in_the_ending": 1, "outer_planes_before_relaxing": "Gd₃O₃, GdO₃ at 0.4 Å, GdO₃ at 1.9 Å, Gd₃O₂ at 2.2 Å", "on_the_relaxed_bare_face": "each element's outermost atom lies at a depth of 0.0 Å for O and 0.0 Å for Gd", "note": "The lattice lengths are the unstrained crystal's, and the bare levels the strained film's.", "hse06_gap_eV": 5.39, "r2scan_rvv10_gap_without_spin_orbit_coupling_eV": 4.34, "spin_orbit_coupling_included": true, "bare_ionisation_energy_eV": 5.67, "bare_electron_affinity_eV": 0.28}, "fit": "2 cells of Gd₂O₃(110) on 6 of PbSe(110), with [001] along [1-1-1], in 160.2 Å² and 332 atoms; the film is strained by −0.7% and −0.7% in the plane and +0.6% along its normal", "values": {"valence_offset_eV": -2.33, "conduction_offset_eV": 2.91, "work_of_separation_J_per_m2": 0.8, "shortest_distance_across_A": 2.25, "interface_dipole_eV": -1.27, "alignment": "straddling (type I), with the lower conduction edge in PbSe and the higher valence edge in PbSe"}, "standard_errors": {}, "definitions": {"valence_offset_eV": "The film's valence edge less the substrate's.", "conduction_offset_eV": "The film's conduction edge less the substrate's.", "work_of_separation_J_per_m2": "The energy to part the interface into two relaxed slabs, with the film still strained.", "shortest_distance_across_A": "The shortest distance between an atom of the substrate and one of the film.", "interface_dipole_eV": "How far joining raises the film's levels against the substrate's, from where a common vacuum level puts them."}, "search": ["the learned potential PET-MAD, with D3's dispersion, relaxed 32 placings of 2 pairs of endings, and has a work of separation of 0.78 J/m² for this one", "PbSe ends, before relaxing and in one cell of its face, in PbSe, PbSe at 2.2 Å", "Gd₂O₃ ends, before relaxing and in one cell of its face, in Gd₃O₃, GdO₃ at 0.4 Å, GdO₃ at 1.9 Å, Gd₃O₂ at 2.2 Å", "the potential has no spin, and was given Y in place of Gd"], "other_endings": ["in the same DFT with Gd₂O₃ ending in GdO₃, Gd₃O₂ at 0.4 Å, O at 0.6 Å, Gd₃O₃ at 2.1 Å, which ranks 0.04 J/m² behind: valence offset −2.70 eV, conduction offset +2.54 eV, dipole −1.42 eV and work of separation 0.75 J/m², with a bare ionisation energy of 5.89 eV for Gd₂O₃ and O–Pb nearest across (its joined cell's furthest atom, of Pb, moved 2.38 Å; less sure, for a rearranged joined cell)"], "bonding": "shortest distance across 2.25 Å (O–Pb, the film's atom first); contacts within 1.17 times their covalent radii and 0.7 Å of both atoms' shortest: O–Pb 2.5 per nm² at 2.25–2.34 Å, Gd–Se 5.0 per nm² at 3.04–3.37 Å, Gd–Pb 3.7 per nm² at 3.37–3.74 Å", "structure": {"cell_A": [[8.69, 6.145, 0.0], [-8.69, 12.29, 0.0], [0.0, 0.0, 56.0]], "symbols": "Pb Se Pb Se Pb Se Pb Se Pb Se Pb Se Pb Se Pb Se Pb Se Pb Se Pb Se Pb Se Pb Se Pb Se Pb Se Pb Se Pb Se Pb Se Pb Se Pb Se Pb Se Pb Se Pb Se Pb Se Pb Se Pb Se Pb Se Pb Se Pb Se Pb Se Pb Se Pb Se Pb Se Pb Se Pb Se Pb Se Pb Se Pb Se Pb Se Pb Se Pb Se Pb Se Pb Se Pb Se Pb Se Pb Se Pb Se Pb Se Pb Se Pb Se Pb Se Pb Se Pb Se Pb Se Pb Se Pb Se Pb Se Pb Se Pb Se Pb Se Pb Se Pb Se Pb Se Pb Se Pb Se Pb Se O Gd O O Gd Gd O O Gd O Gd O O O Gd Gd O O O Gd O Gd O O Gd Gd O O Gd O Gd O O O Gd Gd O O O Gd O Gd O O Gd Gd O O Gd O Gd O O O Gd Gd O O O Gd O Gd O O Gd Gd O O Gd O Gd O O O Gd Gd O O O Gd O Gd O O Gd Gd O O Gd O Gd O O O Gd Gd O O O Gd O Gd O O Gd Gd O O Gd O Gd O O O Gd Gd O O O Gd O Gd O O Gd Gd O O Gd O Gd O O O Gd Gd O O O Gd O Gd O O Gd Gd O O Gd O Gd O O O Gd Gd O O O Gd O Gd O O Gd Gd O O Gd O Gd O O O Gd Gd O O O Gd O Gd O O Gd Gd O O Gd O Gd O O O Gd Gd O O O Gd", "substrate_atoms": 132, "positions_from_the_learned_potential_A": [[-4.34, 6.34, 7.36], [-4.35, 9.13, 7.32], [-2.18, 9.23, 9.26], [-2.17, 6.14, 9.29], [-4.34, 6.17, 11.67], [-4.34, 9.18, 11.67], [-2.17, 9.22, 13.75], [-2.17, 6.14, 13.75], [-4.35, 6.14, 15.92], [-4.35, 9.22, 15.92], [-2.17, 9.22, 18.1], [-2.17, 6.14, 18.1], [-4.35, 6.14, 20.27], [-4.35, 9.22, 20.27], [-2.17, 9.22, 22.44], [-2.17, 6.14, 22.44], [4.29, 12.32, 24.57], [-4.37, 9.22, 24.65], [-2.27, 9.28, 27.06], [-2.08, 6.19, 26.95], [3.82, 11.46, 29.82], [-4.22, 9.39, 29.2], [-4.34, 12.49, 7.36], [-4.35, 15.28, 7.32], [-2.18, 15.37, 9.26], [-2.17, 12.28, 9.29], [-4.34, 12.32, 11.67], [-4.34, 15.33, 11.67], [-2.17, 15.36, 13.75], [-2.17, 12.29, 13.75], [-4.35, 12.29, 15.92], [-4.35, 15.36, 15.92], [-2.17, 15.36, 18.1], [-2.17, 12.29, 18.1], [-4.35, 12.29, 20.27], [-4.35, 15.36, 20.27], [-2.17, 15.36, 22.44], [-2.17, 12.29, 22.44], [-4.31, 12.26, 24.55], [-4.32, 15.36, 24.55], [-2.11, 15.33, 26.76], [-2.17, 12.32, 26.75], [-3.97, 13.16, 29.77], [4.27, 3.35, 28.72], [0.0, 0.2, 7.36], [-0.0, 2.99, 7.32], [2.17, 3.08, 9.26], [-6.52, 12.28, 9.29], [0.0, 0.03, 11.67], [0.0, 3.04, 11.67], [2.17, 3.07, 13.75], [-6.52, 12.29, 13.75], [0.0, 0.0, 15.92], [0.0, 3.07, 15.92], [2.17, 3.07, 18.1], [-6.52, 12.29, 18.1], [0.0, 0.0, 20.27], [0.0, 3.07, 20.27], [2.17, 3.07, 22.44], [-6.52, 12.29, 22.44], [-8.57, 12.23, 24.61], [-0.02, 3.08, 24.56], [2.05, 2.99, 26.81], [-6.62, 12.23, 27.01], [-0.1, 18.16, 28.78], [0.0, 3.19, 28.83], [0.0, 6.34, 7.36], [-0.0, 9.13, 7.32], [2.17, 9.23, 9.26], [2.17, 6.14, 9.29], [0.0, 6.17, 11.67], [0.0, 9.18, 11.67], [2.17, 9.22, 13.75], [2.17, 6.14, 13.75], [0.0, 6.14, 15.92], [0.0, 9.22, 15.92], [2.17, 9.22, 18.1], [2.17, 6.14, 18.1], [0.0, 6.14, 20.27], [0.0, 9.22, 20.27], [2.17, 9.22, 22.44], [2.17, 6.14, 22.44], [-0.14, 6.2, 24.61], [-0.02, 9.23, 24.58], [2.15, 9.29, 26.73], [2.1, 6.15, 26.8], [0.03, 6.18, 28.79], [0.14, 9.34, 28.85], [0.0, 12.49, 7.36], [-0.0, 15.28, 7.32], [-6.52, 9.23, 9.26], [2.17, 12.28, 9.29], [0.0, 12.32, 11.67], [0.0, 15.33, 11.67], [-6.52, 9.22, 13.75], [2.17, 12.29, 13.75], [0.0, 12.29, 15.92], [-0.0, 15.36, 15.92], [-6.52, 9.22, 18.1], [2.17, 12.29, 18.1], [0.0, 12.29, 20.27], [-0.0, 15.36, 20.27], [2.17, 15.36, 22.44], [2.17, 12.29, 22.44], [0.01, 12.31, 24.64], [0.05, 15.38, 24.61], [-6.34, 9.19, 27.19], [2.15, 12.29, 26.78], [-0.05, 12.25, 28.62], [-0.1, 15.33, 29.07], [4.35, 6.34, 7.36], [4.34, 9.13, 7.32], [-2.18, 3.08, 9.26], [6.52, 6.14, 9.29], [4.35, 6.17, 11.67], [4.35, 9.18, 11.67], [-2.17, 3.07, 13.75], [6.52, 6.14, 13.75], [4.35, 6.14, 15.92], [4.35, 9.22, 15.92], [-2.17, 3.07, 18.1], [6.52, 6.14, 18.1], [4.35, 6.14, 20.27], [4.35, 9.22, 20.27], [-2.17, 3.07, 22.44], [6.52, 6.14, 22.44], [4.35, 6.15, 24.41], [4.35, 9.22, 24.51], [-2.07, 3.17, 26.82], [6.56, 6.15, 26.74], [4.34, 6.15, 28.53], [4.38, 9.01, 28.86], [-2.27, 3.76, 48.68], [-0.36, 17.2, 48.49], [-0.11, 0.93, 48.61], [3.77, 3.39, 48.45], [6.39, 7.75, 48.31], [2.04, 4.65, 48.29], [0.15, 5.81, 48.41], [-4.47, 11.32, 48.11], [4.41, 10.52, 48.14], [6.33, 5.42, 48.08], [-1.08, 4.5, 46.98], [3.09, 5.68, 46.75], [-7.94, 11.32, 46.69], [1.07, 3.61, 46.7], [0.67, 1.37, 46.59], [-3.71, 7.47, 46.68], [-5.81, 13.29, 46.45], [-1.48, 2.26, 46.4], [-3.14, 5.29, 46.45], [-5.7, 10.99, 46.35], [-2.34, 8.34, 45.04], [1.86, 4.84, 44.92], [-0.39, 5.43, 44.96], [4.51, 8.5, 44.77], [4.19, 10.77, 44.7], [-0.17, 16.91, 44.69], [3.85, 3.82, 44.64], [0.07, 0.74, 44.46], [6.49, 7.48, 44.47], [-6.68, 10.08, 44.38], [-3.29, 7.48, 43.09], [-5.87, 13.17, 43.02], [1.2, 3.96, 43.0], [-3.21, 5.15, 42.93], [-0.98, 4.81, 42.85], [-5.32, 10.96, 42.85], [-1.4, 2.59, 42.78], [-1.06, 7.14, 42.7], [5.26, 6.63, 42.69], [0.78, 1.74, 42.61], [2.09, 6.88, 41.27], [-4.65, 14.03, 41.18], [-4.45, 7.15, 41.17], [-0.3, 0.49, 41.04], [2.01, 4.62, 40.94], [6.36, 7.69, 40.95], [4.32, 8.74, 40.85], [-0.23, 5.15, 40.72], [-0.03, 7.49, 40.7], [1.93, 2.35, 40.62], [-5.45, 10.56, 39.28], [-1.24, 2.6, 39.2], [-3.61, 5.16, 39.19], [5.42, 6.64, 39.11], [-3.7, 7.49, 39.04], [0.65, 1.34, 39.04], [-1.46, 7.15, 38.96], [2.82, 5.27, 38.89], [-7.49, 11.43, 38.87], [-1.39, 4.81, 38.8], [2.02, 2.21, 37.45], [6.21, 7.89, 37.37], [-4.75, 11.55, 37.36], [0.15, 5.42, 37.22], [-0.16, 16.9, 37.13], [4.18, 10.76, 37.13], [-0.48, 0.74, 37.05], [-4.27, 6.9, 36.9], [2.15, 4.42, 36.89], [-2.35, 3.95, 36.81], [1.06, 1.36, 35.52], [-1.53, 7.01, 35.44], [5.54, 6.98, 35.42], [-7.54, 11.29, 35.36], [-5.33, 10.94, 35.28], [-0.95, 4.8, 35.27], [2.97, 5.68, 35.19], [-5.4, 13.3, 35.09], [0.94, 3.59, 35.11], [-3.56, 7.91, 35.08], [-2.22, 3.78, 33.65], [-0.28, 17.08, 33.62], [-0.14, 0.96, 33.69], [4.03, 3.55, 33.42], [6.36, 7.63, 33.35], [1.97, 4.71, 33.32], [-0.08, 5.67, 33.28], [-4.57, 11.32, 33.14], [4.38, 10.6, 33.18], [6.26, 5.35, 32.97], [-1.1, 4.23, 31.77], [3.26, 5.76, 31.63], [-7.86, 11.37, 31.76], [0.98, 3.43, 31.95], [0.64, 1.37, 31.63], [-3.71, 7.66, 31.68], [-5.68, 13.14, 31.29], [-1.45, 2.09, 31.47], [-3.05, 5.49, 31.3], [-5.85, 10.81, 31.41], [-2.27, 12.97, 48.68], [-0.36, 7.98, 48.49], [-0.11, 10.15, 48.61], [3.77, 12.61, 48.45], [-2.3, 10.82, 48.31], [2.04, 13.87, 48.29], [0.15, 15.03, 48.41], [4.23, 8.25, 48.11], [-4.28, 13.6, 48.14], [-2.36, 8.49, 48.08], [-1.08, 13.71, 46.98], [-5.6, 8.75, 46.75], [0.75, 8.25, 46.69], [1.07, 12.82, 46.7], [0.67, 10.59, 46.59], [4.98, 4.4, 46.68], [2.88, 10.22, 46.45], [-1.48, 11.48, 46.4], [-3.14, 14.5, 46.45], [3.0, 7.92, 46.35], [6.35, 5.27, 45.04], [1.86, 14.05, 44.92], [-0.39, 14.64, 44.96], [-4.18, 11.57, 44.77], [-4.5, 13.84, 44.7], [-0.17, 7.69, 44.69], [-4.84, 6.89, 44.64], [0.07, 9.95, 44.46], [-2.2, 10.55, 44.47], [2.01, 7.0, 44.38], [5.41, 4.41, 43.09], [2.82, 10.09, 43.02], [1.2, 13.18, 43.0], [-3.21, 14.37, 42.93], [-0.98, 14.03, 42.85], [3.37, 7.88, 42.85], [-1.4, 11.8, 42.78], [-1.06, 16.36, 42.7], [-3.43, 9.7, 42.69], [0.78, 10.96, 42.61], [-6.6, 9.95, 41.27], [4.05, 10.96, 41.18], [4.24, 4.08, 41.17], [-0.3, 9.71, 41.04], [2.01, 13.83, 40.94], [-2.33, 10.76, 40.95], [-4.37, 11.81, 40.85], [-0.23, 14.37, 40.72], [-0.03, 16.7, 40.7], [1.93, 11.57, 40.62], [3.24, 7.49, 39.28], [-1.24, 11.82, 39.2], [-3.61, 14.38, 39.19], [-3.27, 9.72, 39.11], [4.99, 4.42, 39.04], [0.65, 10.56, 39.04], [-1.46, 16.37, 38.96], [-5.87, 8.34, 38.89], [1.2, 8.36, 38.87], [-1.39, 14.03, 38.8], [2.02, 11.43, 37.45], [-2.48, 10.96, 37.37], [3.94, 8.48, 37.36], [0.15, 14.63, 37.22], [-0.16, 7.69, 37.13], [-4.51, 13.83, 37.13], [-0.48, 9.96, 37.05], [4.42, 3.83, 36.9], [2.15, 13.63, 36.89], [-2.35, 13.17, 36.81], [1.06, 10.56, 35.53], [-1.53, 16.24, 35.42], [-3.15, 10.1, 35.41], [1.17, 8.22, 35.38], [3.38, 7.88, 35.28], [-0.96, 14.03, 35.29], [-5.72, 8.73, 35.23], [3.3, 10.24, 35.1], [0.91, 12.76, 35.16], [5.12, 4.81, 35.04], [-2.23, 13.04, 33.7], [-0.28, 7.86, 33.66], [-0.17, 10.21, 33.7], [-4.56, 6.64, 33.5], [-2.34, 10.79, 33.37], [2.0, 13.77, 33.4], [0.01, 14.88, 33.35], [4.16, 8.27, 33.16], [-4.37, 13.6, 33.14], [-2.37, 8.52, 33.04], [-1.01, 13.58, 31.84], [-5.51, 8.79, 32.01], [0.98, 8.25, 31.93], [1.01, 12.62, 31.82], [0.57, 10.51, 31.64], [4.92, 4.33, 31.62], [2.9, 10.29, 31.52], [-1.48, 11.47, 31.42], [-3.05, 14.48, 31.41], [2.97, 7.94, 31.4]], "relaxed_positions_A": [[-4.34, 6.34, 7.36], [-4.35, 9.13, 7.32], [-2.18, 9.23, 9.26], [-2.17, 6.14, 9.29], [-4.34, 6.17, 11.67], [-4.34, 9.18, 11.67], [-2.17, 9.22, 13.75], [-2.17, 6.14, 13.75], [-4.35, 6.14, 15.92], [-4.35, 9.22, 15.92], [-2.17, 9.22, 18.1], [-2.17, 6.14, 18.1], [-4.35, 6.14, 20.27], [-4.35, 9.22, 20.27], [-2.17, 9.22, 22.44], [-2.17, 6.14, 22.44], [4.31, 12.28, 24.56], [-4.37, 9.23, 24.65], [-2.27, 9.25, 27.03], [-2.09, 6.18, 26.93], [3.78, 11.46, 29.82], [-4.26, 9.35, 29.15], [-4.34, 12.49, 7.36], [-4.35, 15.28, 7.32], [-2.18, 15.37, 9.26], [-2.17, 12.28, 9.29], [-4.34, 12.32, 11.67], [-4.34, 15.33, 11.67], [-2.17, 15.36, 13.75], [-2.17, 12.29, 13.75], [-4.35, 12.29, 15.92], [-4.35, 15.36, 15.92], [-2.17, 15.36, 18.1], [-2.17, 12.29, 18.1], [-4.35, 12.29, 20.27], [-4.35, 15.36, 20.27], [-2.17, 15.36, 22.44], [-2.17, 12.29, 22.44], [-4.32, 12.23, 24.55], [-4.34, 15.38, 24.55], [-2.13, 15.29, 26.75], [-2.17, 12.3, 26.74], [-3.95, 13.14, 29.77], [4.24, 3.33, 28.7], [0.0, 0.2, 7.36], [-0.0, 2.99, 7.32], [2.17, 3.08, 9.26], [-6.52, 12.28, 9.29], [0.0, 0.03, 11.67], [0.0, 3.04, 11.67], [2.17, 3.07, 13.75], [-6.52, 12.29, 13.75], [0.0, 0.0, 15.92], [0.0, 3.07, 15.92], [2.17, 3.07, 18.1], [-6.52, 12.29, 18.1], [0.0, 0.0, 20.27], [0.0, 3.07, 20.27], [2.17, 3.07, 22.44], [-6.52, 12.29, 22.44], [-8.58, 12.23, 24.59], [-0.02, 3.08, 24.54], [2.05, 2.95, 26.79], [-6.63, 12.23, 27.01], [-0.15, 18.15, 28.75], [0.01, 3.18, 28.82], [0.0, 6.34, 7.36], [-0.0, 9.13, 7.32], [2.17, 9.23, 9.26], [2.17, 6.14, 9.29], [0.0, 6.17, 11.67], [0.0, 9.18, 11.67], [2.17, 9.22, 13.75], [2.17, 6.14, 13.75], [0.0, 6.14, 15.92], [0.0, 9.22, 15.92], [2.17, 9.22, 18.1], [2.17, 6.14, 18.1], [0.0, 6.14, 20.27], [0.0, 9.22, 20.27], [2.17, 9.22, 22.44], [2.17, 6.14, 22.44], [-0.11, 6.19, 24.58], [-0.03, 9.21, 24.57], [2.16, 9.27, 26.72], [2.15, 6.15, 26.78], [0.05, 6.14, 28.75], [0.11, 9.29, 28.86], [0.0, 12.49, 7.36], [-0.0, 15.28, 7.32], [-6.52, 9.23, 9.26], [2.17, 12.28, 9.29], [0.0, 12.32, 11.67], [0.0, 15.33, 11.67], [-6.52, 9.22, 13.75], [2.17, 12.29, 13.75], [0.0, 12.29, 15.92], [0.0, 15.36, 15.92], [-6.52, 9.22, 18.1], [2.17, 12.29, 18.1], [0.0, 12.29, 20.27], [0.0, 15.36, 20.27], [2.17, 15.36, 22.44], [2.17, 12.29, 22.44], [0.01, 12.29, 24.62], [0.04, 15.38, 24.59], [-6.36, 9.17, 27.13], [2.15, 12.29, 26.77], [-0.04, 12.23, 28.59], [-0.13, 15.31, 29.07], [4.35, 6.34, 7.36], [4.34, 9.13, 7.32], [-2.18, 3.08, 9.26], [6.52, 6.14, 9.29], [4.35, 6.17, 11.67], [4.35, 9.18, 11.67], [-2.17, 3.07, 13.75], [6.52, 6.14, 13.75], [4.35, 6.14, 15.92], [4.35, 9.22, 15.92], [-2.17, 3.07, 18.1], [6.52, 6.14, 18.1], [4.35, 6.14, 20.27], [4.35, 9.22, 20.27], [-2.17, 3.07, 22.44], [6.52, 6.14, 22.44], [4.34, 6.11, 24.42], [4.35, 9.24, 24.53], [-2.07, 3.16, 26.81], [6.55, 6.14, 26.7], [4.37, 6.13, 28.53], [4.37, 9.01, 28.82], [-2.26, 3.75, 48.81], [-0.35, 17.2, 48.62], [-0.1, 0.93, 48.74], [3.78, 3.38, 48.58], [6.4, 7.75, 48.44], [2.05, 4.64, 48.41], [0.16, 5.81, 48.53], [-4.46, 11.31, 48.23], [4.42, 10.52, 48.26], [6.34, 5.41, 48.2], [-1.08, 4.49, 47.1], [3.1, 5.67, 46.88], [-7.94, 11.32, 46.81], [1.08, 3.6, 46.83], [0.68, 1.36, 46.72], [-3.7, 7.46, 46.8], [-5.8, 13.28, 46.58], [-1.47, 2.25, 46.52], [-3.13, 5.28, 46.57], [-5.69, 10.98, 46.48], [-2.33, 8.34, 45.16], [1.87, 4.83, 45.04], [-0.39, 5.42, 45.09], [4.52, 8.49, 44.9], [4.2, 10.76, 44.83], [-0.16, 16.9, 44.82], [3.86, 3.81, 44.77], [0.08, 0.73, 44.59], [6.5, 7.48, 44.6], [-6.67, 10.07, 44.5], [-3.28, 7.48, 43.22], [-5.86, 13.16, 43.14], [1.21, 3.95, 43.13], [-3.2, 5.15, 43.05], [-0.97, 4.81, 42.98], [-5.32, 10.95, 42.98], [-1.39, 2.58, 42.9], [-1.05, 7.14, 42.83], [5.27, 6.62, 42.81], [0.79, 1.74, 42.74], [2.1, 6.87, 41.39], [-4.64, 14.03, 41.31], [-4.44, 7.15, 41.3], [-0.29, 0.48, 41.16], [2.02, 4.61, 41.07], [6.36, 7.68, 41.07], [4.33, 8.73, 40.98], [-0.22, 5.15, 40.84], [-0.02, 7.48, 40.83], [1.93, 2.35, 40.75], [-5.44, 10.55, 39.41], [-1.23, 2.6, 39.33], [-3.6, 5.15, 39.31], [5.43, 6.64, 39.24], [-3.69, 7.49, 39.16], [0.66, 1.34, 39.17], [-1.45, 7.14, 39.09], [2.83, 5.27, 39.01], [-7.48, 11.42, 39.0], [-1.38, 4.81, 38.92], [2.03, 2.2, 37.58], [6.22, 7.88, 37.5], [-4.74, 11.55, 37.49], [0.16, 5.41, 37.35], [-0.16, 16.9, 37.26], [4.19, 10.76, 37.26], [-0.47, 0.74, 37.17], [-4.26, 6.89, 37.03], [2.16, 4.41, 37.02], [-2.34, 3.94, 36.94], [1.07, 1.36, 35.59], [-1.51, 6.99, 35.53], [5.57, 6.97, 35.5], [-7.54, 11.29, 35.44], [-5.32, 10.94, 35.35], [-0.96, 4.79, 35.34], [2.98, 5.67, 35.29], [-5.39, 13.32, 35.18], [0.94, 3.59, 35.19], [-3.55, 7.9, 35.14], [-2.22, 3.78, 33.68], [-0.25, 17.07, 33.68], [-0.1, 0.97, 33.69], [4.05, 3.58, 33.45], [6.37, 7.63, 33.4], [1.99, 4.73, 33.36], [-0.1, 5.66, 33.32], [-4.59, 11.31, 33.18], [4.36, 10.59, 33.2], [6.29, 5.34, 33.03], [-1.1, 4.25, 31.76], [3.26, 5.74, 31.66], [-7.85, 11.32, 31.76], [0.98, 3.42, 32.0], [0.64, 1.35, 31.58], [-3.68, 7.66, 31.66], [-5.68, 13.14, 31.28], [-1.48, 2.08, 31.46], [-3.09, 5.47, 31.29], [-5.83, 10.79, 31.36], [-2.26, 12.97, 48.81], [-0.35, 7.98, 48.62], [-0.1, 10.14, 48.74], [3.78, 12.6, 48.58], [-2.29, 10.82, 48.44], [2.05, 13.86, 48.41], [0.16, 15.03, 48.53], [4.23, 8.24, 48.23], [-4.27, 13.59, 48.26], [-2.35, 8.49, 48.2], [-1.08, 13.71, 47.1], [-5.59, 8.75, 46.88], [0.75, 8.24, 46.81], [1.08, 12.82, 46.83], [0.68, 10.58, 46.72], [4.99, 4.39, 46.8], [2.89, 10.21, 46.58], [-1.47, 11.47, 46.52], [-3.13, 14.5, 46.57], [3.0, 7.91, 46.48], [6.36, 5.26, 45.16], [1.87, 14.05, 45.04], [-0.39, 14.64, 45.09], [-4.17, 11.56, 44.9], [-4.5, 13.83, 44.83], [-0.16, 7.69, 44.82], [-4.83, 6.88, 44.77], [0.08, 9.95, 44.59], [-2.19, 10.55, 44.6], [2.02, 7.0, 44.5], [5.41, 4.41, 43.22], [2.83, 10.09, 43.14], [1.21, 13.17, 43.13], [-3.2, 14.37, 43.05], [-0.97, 14.02, 42.98], [3.37, 7.88, 42.98], [-1.39, 11.8, 42.9], [-1.05, 16.36, 42.83], [-3.42, 9.7, 42.81], [0.79, 10.96, 42.74], [-6.59, 9.95, 41.39], [4.05, 10.96, 41.31], [4.25, 4.07, 41.3], [-0.29, 9.7, 41.16], [2.02, 13.83, 41.07], [-2.33, 10.75, 41.07], [-4.36, 11.81, 40.98], [-0.22, 14.36, 40.84], [-0.02, 16.7, 40.83], [1.93, 11.57, 40.75], [3.25, 7.48, 39.41], [-1.23, 11.81, 39.33], [-3.6, 14.37, 39.31], [-3.26, 9.71, 39.24], [5.0, 4.41, 39.16], [0.66, 10.56, 39.17], [-1.45, 16.36, 39.09], [-5.86, 8.34, 39.01], [1.21, 8.35, 39.0], [-1.38, 14.03, 38.92], [2.03, 11.42, 37.58], [-2.47, 10.96, 37.5], [3.95, 8.47, 37.49], [0.16, 14.63, 37.35], [-0.16, 7.68, 37.26], [-4.5, 13.83, 37.26], [-0.47, 9.95, 37.17], [4.43, 3.82, 37.03], [2.16, 13.63, 37.02], [-2.34, 13.16, 36.94], [1.07, 10.55, 35.61], [-1.51, 16.23, 35.51], [-3.12, 10.1, 35.49], [1.17, 8.21, 35.46], [3.4, 7.88, 35.35], [-0.96, 14.02, 35.37], [-5.72, 8.72, 35.32], [3.31, 10.25, 35.17], [0.9, 12.76, 35.25], [5.13, 4.79, 35.11], [-2.25, 13.07, 33.74], [-0.26, 7.85, 33.72], [-0.14, 10.22, 33.73], [-4.53, 6.65, 33.52], [-2.34, 10.8, 33.41], [2.01, 13.74, 33.45], [0.02, 14.85, 33.4], [4.14, 8.24, 33.2], [-4.39, 13.61, 33.16], [-2.36, 8.52, 33.09], [-1.0, 13.61, 31.83], [-5.47, 8.8, 32.08], [0.98, 8.2, 31.94], [1.04, 12.62, 31.8], [0.55, 10.48, 31.62], [4.95, 4.35, 31.61], [2.89, 10.27, 31.52], [-1.51, 11.48, 31.43], [-3.06, 14.48, 31.4], [2.99, 7.93, 31.37]], "largest_force_eV_per_A": 0.01}, "notes_on_the_results": {"warnings": ["Spin–orbit coupling may close or invert PbSe's gap, so its edges may be out by a few tenths of an eV.", "The joined cell has rearranged, moving an atom of Pb in PbSe by 1.3 Å, and another search could end elsewhere.", "The crystals have begun to react or mix, and the values include that. These atoms have lost at least half of their shortest bonds to their own crystal, and are bonded to the other: 1 Pb of PbSe (from Se to O).", "The comparison with measurements had no search of the whole zone, and took every spin–orbit shift from r²SCAN, so it doesn't test how the edges of PbSe are found here."]}, "run_times": ["structure search with the learned potential PET-MAD and D3 (332 atoms): 676 s on 16 vCPUs (AMD EPYC).", "r²SCAN+rVV10 potentials and edges of a bulk crystal in our DFT code (2 atoms): 4 s on 16 vCPUs (AMD EPYC).", "HSE06 band edges of a bulk crystal in our DFT code (2 atoms): 6 s on 16 vCPUs (AMD EPYC).", "r²SCAN+rVV10 potentials and edges of a bulk crystal in our DFT code (40 atoms): 15 s on 16 vCPUs (AMD EPYC).", "HSE06 band edges of a bulk crystal in our DFT code (40 atoms): 206 s on 60 vCPUs (AMD EPYC).", "r²SCAN+rVV10 relaxation of a slab in our DFT code, 4 runs (332 atoms): 6,495 to 9,512 s each on 60 vCPUs (Intel Xeon).", "r²SCAN+rVV10 single point of a slab in our DFT code, 2 runs (332 atoms): 1,834 to 2,174 s each on 60 vCPUs (AMD EPYC, Intel Xeon).", "r²SCAN+rVV10 relaxation of a slab in our DFT code (132 atoms): 132 s on 16 vCPUs (AMD EPYC).", "r²SCAN+rVV10 single point of a slab in our DFT code (132 atoms): 128 s on 16 vCPUs (AMD EPYC).", "r²SCAN+rVV10 relaxation of a slab in our DFT code, 2 runs (200 atoms): 1,592 to 3,363 s each on 16 vCPUs (AMD EPYC, Intel Xeon).", "r²SCAN+rVV10 single point of a slab in our DFT code, 2 runs (200 atoms): 750 to 1,232 s each on 16 vCPUs (Intel Xeon).", "HSE06 band edges of PbSe, at listed points and over the zone, in our DFT code (2 atoms): 9 s on 16 vCPUs (Intel Xeon).", "HSE06 band edges of PbSe over the zone, without and with spin–orbit coupling, each started from r²SCAN, in our DFT code (2 atoms): 41 s on 16 vCPUs (Intel Xeon).", "HSE06 band edges of Gd₂O₃, at listed points and over the zone, in our DFT code (40 atoms): 57 s on 16 vCPUs (Intel Xeon)."]}